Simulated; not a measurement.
{"material": "P2₁/c GeS₂(001) on P3₁21 Se(10-10)", "family": "junctions of semiconductors and insulators", "design": {"substrate": "Se", "film": "GeS2", "fit": 1}, "method": "One abrupt interface between two stoichiometric slabs in vacuum, at 0 K, with the film strained to the substrate. Indices are on the axes of each space group's standard setting. Each crystal was relaxed beforehand in r²SCAN+rVV10 in VASP. The learned potential PET-MAD ranked its faces and endings, and with D3 chose the arrangement, and but for magnetic metals and some other magnets set the film's thinning and inner displacements and each slab's far face, which DFT holds as they are. r²SCAN+rVV10 in our DFT code (PAW, 480 eV, dipole correction) relaxed up to 6 Å on each side of the interface, and the same atoms of each slab alone, for up to three pairs of endings. The values are those of the pair with the highest work of separation less the cost of its two cuts, which is the potential's less what the bare slabs gain in DFT. Band edges are those of the unstrained bulk crystals in HSE06, plus any spin–orbit shift from r²SCAN in VASP, lined up by the atoms' potentials in each slab's middle, and followed to the interface along any field there.", "check_against_measurements": {"summary": "The valence offsets were compared with published measurements on 103 pairs, whatever face was measured, and the conduction offsets on 40, many of them derived from measured gaps. They were 0.91 and 0.93 eV off (root mean square). Half of the valence offsets were within 0.38 eV, but 19 missed by over 1 eV, and the worst by 3.9 eV. Sorted afterwards, those with a face that is said to be made neutral by a partly filled plane, or with a warning of a field, did no better than predicting no change, and those with a gap of over 6 eV were about 1.2 eV off. The work and the dipole are unchecked. About a fifth of the library was added after this comparison: most of its magnets, ordered alloys and semimetals, every crystal of over 24 atoms, and those with Pr, Nd or a noble gas.", "properties": {"valence offset": {"bar": "missed, with a mean error in a change of 0.92 eV, against a bar of 0.35 and 1.76 for predicting no change", "least_change_taken_as_resolved": "0.95 eV"}, "conduction offset": {"bar": "missed, with a mean error in a change of 0.70 eV, against a bar of 0.35 and 1.42 for predicting no change", "least_change_taken_as_resolved": "0.95 eV"}}}, "warnings": ["Only those faces of GeS₂ that have small cells were tried, so it may have one of lower energy.", "Nothing tests how far the two crystals would react in time, or whether this interface could be grown. Other faces, endings or oxygen contents can give very different values."], "substrate": {"formula": "Se", "space_group": "P3_121", "lattice_lengths_A": [4.312, 4.312, 5.031], "face": "(10-10)", "cells_in_the_ending": 1, "outer_planes_before_relaxing": "Se, Se at 0.9 Å, Se at 1.7 Å", "hse06_gap_eV": 1.57, "r2scan_rvv10_gap_without_spin_orbit_coupling_eV": 1.09, "spin_orbit_coupling_included": true, "bare_ionisation_energy_eV": 5.42, "bare_electron_affinity_eV": 3.84}, "film": {"formula": "GeS2", "space_group": "P2_1/c", "lattice_lengths_A": [6.717, 16.117, 11.461], "face": "(001)", "cells_in_the_ending": 1, "outer_planes_before_relaxing": "S₅, S at 0.5 Å, Ge₄S₂ at 1.3 Å, Ge₄S₂ at 2.2 Å", "on_the_relaxed_bare_face": "each element's outermost atom lies at a depth of 0.0 Å for S and 1.3 Å for Ge", "note": "The lattice lengths are the unstrained crystal's, and the bare levels the strained film's.", "hse06_gap_eV": 3.46, "r2scan_rvv10_gap_without_spin_orbit_coupling_eV": 2.72, "spin_orbit_coupling_included": true, "bare_ionisation_energy_eV": 7.13, "bare_electron_affinity_eV": 3.67}, "fit": "1 cell of GeS₂(001) on 5 of Se(10-10), with [100] along [1-21-3], in 108.5 Å² and 186 atoms; the film is strained by +3.0% and −2.7% in the plane and +0.5% along its normal", "values": {"valence_offset_eV": -1.74, "conduction_offset_eV": 0.14, "work_of_separation_J_per_m2": 0.2, "shortest_distance_across_A": 3.3, "interface_dipole_eV": -0.03, "alignment": "between types I and II, as the two conduction edges are nearly level"}, "standard_errors": {}, "definitions": {"valence_offset_eV": "The film's valence edge less the substrate's.", "conduction_offset_eV": "The film's conduction edge less the substrate's.", "work_of_separation_J_per_m2": "The energy to part the interface into two relaxed slabs, with the film still strained.", "shortest_distance_across_A": "The shortest distance between an atom of the substrate and one of the film.", "interface_dipole_eV": "How far joining raises the film's levels against the substrate's, from where a common vacuum level puts them."}, "search": ["the learned potential PET-MAD, with D3's dispersion, relaxed 32 placings, and has a work of separation of 0.21 J/m² for this one", "Se ends, before relaxing and in one cell of its face, in Se, Se at 0.9 Å, Se at 1.7 Å", "GeS₂ ends, before relaxing and in one cell of its face, in S₅, S at 0.5 Å, Ge₄S₂ at 1.3 Å, Ge₄S₂ at 2.2 Å"], "other_endings": [], "bonding": "shortest distance across 3.30 Å (S–Se, the film's atom first); contacts within 1.17 times their covalent radii and 0.7 Å of both atoms' shortest: none", "structure": {"cell_A": [[4.312, 5.031, 0.0], [-12.936, 10.062, 0.0], [0.0, 0.0, 57.6]], "symbols": "Se Se Se Se Se Se Se Se Se Se Se Se Se Se Se Se Se Se Se Se Se Se Se Se Se Se Se Se Se Se Se Se Se Se Se Se Se Se Se Se Se Se Se Se Se Se Se Se Se Se Se Se Se Se Se Se Se Se Se Se Se Se Se Se Se Se Se Se Se Se Se Se Se Se Se Se Se Se Se Se Se Se Se Se Se Se Se Se Se Se S S S S S S S Ge S Ge Ge Ge Ge Ge Ge S Ge S S S S S S S S S S S S S S Ge S Ge Ge Ge Ge Ge Ge S Ge S S S S S S S S S S S S S S Ge S Ge Ge Ge Ge Ge Ge S Ge S S S S S S S S S S S S S S Ge S Ge Ge Ge Ge Ge Ge S Ge S S S S S S S", "substrate_atoms": 90, "positions_from_the_learned_potential_A": [[-6.02, 9.96, 6.77], [-7.44, 11.66, 7.55], [-10.32, 8.29, 8.46], [-8.17, 10.05, 10.65], [-5.29, 11.74, 11.49], [-8.13, 13.42, 12.34], [-5.98, 10.06, 14.38], [-7.45, 11.74, 15.23], [-10.29, 8.39, 16.08], [-8.13, 10.06, 18.11], [-5.29, 11.74, 18.96], [-8.13, 13.42, 19.81], [-5.98, 10.06, 21.84], [-7.42, 11.74, 22.72], [-10.29, 8.4, 23.55], [-8.19, 10.1, 25.79], [-5.35, 11.78, 26.6], [-8.24, 13.5, 27.46], [-1.71, 4.93, 6.77], [-3.13, 6.63, 7.55], [-1.69, 8.29, 8.46], [-3.86, 5.02, 10.65], [-0.98, 6.71, 11.49], [-3.82, 8.39, 12.34], [-1.66, 5.03, 14.38], [-3.14, 6.71, 15.23], [-1.66, 8.39, 16.08], [-3.82, 5.03, 18.11], [-0.98, 6.71, 18.96], [-3.82, 8.39, 19.81], [-1.66, 5.03, 21.84], [-3.12, 6.72, 22.67], [-1.68, 8.4, 23.54], [-3.97, 5.15, 25.66], [-1.05, 6.77, 26.49], [-3.96, 8.45, 27.52], [-6.02, 4.93, 6.77], [-7.44, 6.63, 7.55], [-6.0, 8.29, 8.46], [-3.86, 10.05, 10.65], [-5.29, 6.71, 11.49], [-8.13, 8.39, 12.34], [-5.98, 5.03, 14.38], [-7.45, 6.71, 15.23], [-5.98, 8.39, 16.08], [-3.82, 10.06, 18.11], [-5.29, 6.71, 18.96], [-8.13, 8.39, 19.81], [-5.98, 5.03, 21.84], [-7.42, 6.71, 22.72], [-5.98, 8.4, 23.55], [-3.87, 10.1, 25.81], [-5.39, 6.8, 26.66], [-8.3, 8.46, 27.49], [-10.33, 9.96, 6.77], [1.18, 1.6, 7.55], [2.62, 3.26, 8.46], [-12.48, 10.05, 10.65], [-9.61, 11.74, 11.49], [0.49, 3.35, 12.34], [-10.29, 10.06, 14.38], [1.17, 1.68, 15.23], [2.65, 3.35, 16.08], [-12.44, 10.06, 18.11], [-9.61, 11.74, 18.96], [0.49, 3.35, 19.81], [-10.29, 10.06, 21.84], [1.19, 1.68, 22.71], [2.63, 3.37, 23.56], [-12.49, 10.1, 25.74], [-9.64, 11.79, 26.62], [0.48, 3.48, 27.23], [2.6, 4.93, 6.77], [1.18, 6.63, 7.55], [-1.69, 3.26, 8.46], [0.46, 5.02, 10.65], [-0.98, 1.68, 11.49], [-3.82, 3.35, 12.34], [2.65, 5.03, 14.38], [1.17, 6.71, 15.23], [-1.66, 3.35, 16.08], [0.49, 5.03, 18.11], [-0.98, 1.68, 18.96], [-3.82, 3.35, 19.81], [2.65, 5.03, 21.84], [1.18, 6.72, 22.65], [-1.71, 3.37, 23.55], [0.41, 5.14, 25.54], [-0.98, 1.76, 26.57], [-3.95, 3.45, 27.29], [-11.04, 9.91, 50.83], [-8.86, 12.43, 50.81], [-6.81, 9.19, 50.67], [2.67, 5.92, 50.5], [-3.54, 7.53, 50.4], [-3.95, 3.64, 50.34], [-6.69, 5.82, 49.56], [-5.59, 7.75, 49.49], [-0.77, 5.34, 49.4], [-10.16, 11.35, 49.4], [0.96, 6.76, 49.34], [-7.5, 13.45, 49.39], [-2.43, 6.64, 48.69], [-6.93, 10.22, 48.69], [-5.09, 4.57, 48.68], [-5.86, 12.17, 48.62], [-0.57, 1.14, 48.55], [1.17, 2.56, 48.5], [-8.97, 10.4, 47.78], [-8.53, 14.31, 47.62], [-5.69, 8.79, 47.52], [-2.28, 1.96, 47.38], [-1.61, 8.13, 47.26], [-3.79, 5.66, 47.26], [-8.93, 8.32, 45.01], [-6.76, 10.88, 45.0], [-10.46, 12.07, 44.9], [-2.78, 10.26, 44.73], [0.08, 4.73, 44.69], [-3.81, 3.57, 44.52], [-0.98, 1.39, 43.81], [0.75, 2.81, 43.74], [-2.62, 6.88, 43.67], [-7.63, 9.42, 43.6], [-1.53, 8.81, 43.58], [-5.98, 12.38, 43.56], [-0.98, 5.58, 42.94], [-9.4, 12.28, 42.93], [-2.6, 2.64, 42.91], [-7.65, 13.68, 42.85], [-7.15, 6.26, 42.74], [-6.04, 8.17, 42.68], [-8.78, 10.36, 41.96], [-4.88, 11.54, 41.81], [1.81, 3.04, 41.78], [-5.93, 4.79, 41.59], [0.39, 6.59, 41.51], [-1.72, 4.1, 41.49], [-10.99, 10.04, 39.26], [-8.8, 12.57, 39.23], [-6.78, 9.34, 39.15], [2.73, 6.06, 38.97], [-3.52, 7.61, 38.92], [-3.91, 3.77, 38.78], [-6.66, 5.96, 38.06], [-5.56, 7.88, 38.01], [-0.73, 5.48, 37.9], [-10.11, 11.49, 37.83], [1.01, 6.89, 37.81], [-7.42, 13.58, 37.81], [-2.41, 6.78, 37.18], [-6.87, 10.35, 37.16], [-5.07, 4.7, 37.15], [-5.78, 12.28, 37.08], [-0.52, 1.26, 37.0], [1.21, 2.69, 36.94], [-8.9, 10.56, 36.22], [-8.47, 14.44, 36.06], [-5.62, 8.91, 36.02], [-2.24, 2.07, 35.84], [-1.62, 8.27, 35.75], [-3.77, 5.8, 35.74], [-8.9, 8.48, 33.46], [-6.78, 11.04, 33.46], [-10.4, 12.2, 33.4], [-2.68, 10.42, 33.24], [0.08, 4.84, 33.19], [-3.75, 3.69, 33.01], [-0.91, 1.5, 32.26], [0.8, 2.95, 32.26], [-2.56, 7.03, 32.11], [-7.61, 9.59, 32.04], [-1.46, 8.95, 32.08], [-5.95, 12.52, 32.05], [-0.94, 5.7, 31.41], [-9.35, 12.44, 31.43], [-2.55, 2.75, 31.4], [-7.59, 13.84, 31.31], [-7.09, 6.39, 31.25], [-6.04, 8.34, 31.1], [-8.78, 10.54, 30.4], [-4.84, 11.59, 30.35], [1.88, 3.24, 30.3], [-5.86, 4.95, 30.08], [0.5, 6.63, 30.0], [-1.74, 4.23, 29.97]], "relaxed_positions_A": [[-6.02, 9.96, 6.77], [-7.44, 11.66, 7.55], [-10.32, 8.29, 8.46], [-8.17, 10.05, 10.65], [-5.29, 11.74, 11.49], [-8.13, 13.42, 12.34], [-5.98, 10.06, 14.38], [-7.45, 11.74, 15.23], [-10.29, 8.39, 16.08], [-8.13, 10.06, 18.11], [-5.29, 11.74, 18.96], [-8.13, 13.42, 19.81], [-5.98, 10.06, 21.84], [-7.44, 11.74, 22.72], [-10.29, 8.4, 23.55], [-8.16, 10.09, 25.74], [-5.35, 11.78, 26.57], [-8.23, 13.49, 27.43], [-1.71, 4.93, 6.77], [-3.13, 6.63, 7.55], [-1.69, 8.29, 8.46], [-3.86, 5.02, 10.65], [-0.98, 6.71, 11.49], [-3.82, 8.39, 12.34], [-1.66, 5.03, 14.38], [-3.14, 6.71, 15.23], [-1.66, 8.39, 16.08], [-3.82, 5.03, 18.11], [-0.98, 6.71, 18.96], [-3.82, 8.39, 19.81], [-1.66, 5.03, 21.84], [-3.14, 6.72, 22.68], [-1.68, 8.4, 23.55], [-3.94, 5.15, 25.61], [-1.05, 6.77, 26.46], [-3.94, 8.45, 27.48], [-6.02, 4.93, 6.77], [-7.44, 6.63, 7.55], [-6.0, 8.29, 8.46], [-3.86, 10.05, 10.65], [-5.29, 6.71, 11.49], [-8.13, 8.39, 12.34], [-5.98, 5.03, 14.38], [-7.45, 6.71, 15.23], [-5.98, 8.39, 16.08], [-3.82, 10.06, 18.11], [-5.29, 6.71, 18.96], [-8.13, 8.39, 19.81], [-5.98, 5.03, 21.84], [-7.44, 6.71, 22.72], [-5.99, 8.4, 23.56], [-3.86, 10.09, 25.77], [-5.39, 6.79, 26.61], [-8.28, 8.46, 27.46], [-10.33, 9.96, 6.77], [1.18, 1.6, 7.55], [2.62, 3.26, 8.46], [-12.48, 10.05, 10.65], [-9.61, 11.74, 11.49], [0.49, 3.35, 12.34], [-10.29, 10.06, 14.38], [1.17, 1.68, 15.23], [2.65, 3.35, 16.08], [-12.44, 10.06, 18.11], [-9.61, 11.74, 18.96], [0.49, 3.35, 19.81], [-10.29, 10.06, 21.84], [1.17, 1.67, 22.72], [2.62, 3.37, 23.56], [-12.47, 10.08, 25.7], [-9.63, 11.78, 26.57], [0.49, 3.48, 27.2], [2.6, 4.93, 6.77], [1.18, 6.63, 7.55], [-1.69, 3.26, 8.46], [0.46, 5.02, 10.65], [-0.98, 1.68, 11.49], [-3.82, 3.35, 12.34], [2.65, 5.03, 14.38], [1.17, 6.71, 15.23], [-1.66, 3.35, 16.08], [0.49, 5.03, 18.11], [-0.98, 1.68, 18.96], [-3.82, 3.35, 19.81], [2.65, 5.03, 21.84], [1.16, 6.72, 22.66], [-1.71, 3.36, 23.55], [0.42, 5.13, 25.5], [-0.98, 1.75, 26.51], [-3.92, 3.45, 27.25], [-11.07, 9.92, 50.8], [-8.89, 12.44, 50.78], [-6.84, 9.21, 50.64], [2.64, 5.93, 50.47], [-3.57, 7.54, 50.37], [-3.98, 3.65, 50.3], [-6.71, 5.84, 49.52], [-5.62, 7.76, 49.46], [-0.8, 5.35, 49.37], [-10.18, 11.36, 49.37], [0.93, 6.77, 49.31], [-7.52, 13.47, 49.36], [-2.46, 6.66, 48.65], [-6.96, 10.23, 48.66], [-5.12, 4.58, 48.65], [-5.89, 12.18, 48.58], [-0.6, 1.16, 48.52], [1.14, 2.57, 48.47], [-9.0, 10.41, 47.75], [-8.56, 14.32, 47.59], [-5.72, 8.8, 47.49], [-2.31, 1.98, 47.35], [-1.64, 8.14, 47.23], [-3.82, 5.67, 47.23], [-8.96, 8.33, 44.97], [-6.79, 10.89, 44.97], [-10.49, 12.08, 44.87], [-2.81, 10.27, 44.69], [0.05, 4.74, 44.65], [-3.84, 3.58, 44.49], [-1.01, 1.4, 43.78], [0.72, 2.82, 43.71], [-2.64, 6.89, 43.64], [-7.66, 9.44, 43.57], [-1.56, 8.82, 43.55], [-6.01, 12.39, 43.52], [-1.01, 5.6, 42.9], [-9.43, 12.29, 42.9], [-2.63, 2.65, 42.88], [-7.68, 13.69, 42.82], [-7.18, 6.27, 42.71], [-6.07, 8.18, 42.65], [-8.81, 10.37, 41.93], [-4.91, 11.55, 41.78], [1.78, 3.05, 41.75], [-5.96, 4.8, 41.56], [0.37, 6.61, 41.48], [-1.75, 4.11, 41.45], [-11.02, 10.05, 39.23], [-8.83, 12.59, 39.2], [-6.81, 9.35, 39.12], [2.7, 6.07, 38.93], [-3.55, 7.63, 38.89], [-3.93, 3.79, 38.75], [-6.69, 5.97, 38.03], [-5.58, 7.89, 37.97], [-0.76, 5.49, 37.87], [-10.14, 11.5, 37.8], [0.98, 6.9, 37.78], [-7.45, 13.6, 37.78], [-2.44, 6.79, 37.15], [-6.9, 10.37, 37.13], [-5.1, 4.72, 37.12], [-5.81, 12.3, 37.05], [-0.55, 1.28, 36.97], [1.18, 2.71, 36.9], [-8.93, 10.58, 36.18], [-8.5, 14.46, 36.02], [-5.64, 8.92, 35.99], [-2.27, 2.08, 35.81], [-1.65, 8.29, 35.71], [-3.79, 5.81, 35.71], [-8.88, 8.46, 33.45], [-6.79, 11.04, 33.46], [-10.4, 12.18, 33.39], [-2.68, 10.41, 33.22], [0.09, 4.84, 33.18], [-3.75, 3.7, 33.0], [-0.91, 1.5, 32.28], [0.81, 2.94, 32.24], [-2.55, 7.02, 32.11], [-7.62, 9.58, 32.02], [-1.46, 8.95, 32.05], [-5.95, 12.51, 32.03], [-0.93, 5.69, 31.4], [-9.34, 12.44, 31.42], [-2.55, 2.75, 31.4], [-7.59, 13.83, 31.32], [-7.1, 6.38, 31.23], [-6.04, 8.33, 31.09], [-8.77, 10.54, 30.38], [-4.85, 11.58, 30.33], [1.88, 3.23, 30.29], [-5.85, 4.95, 30.06], [0.5, 6.64, 29.99], [-1.7, 4.2, 29.96]], "largest_force_eV_per_A": 0.027}, "run_times": ["structure search with the learned potential PET-MAD and D3 (186 atoms): 577 s on 16 vCPUs (AMD EPYC).", "r²SCAN+rVV10 potentials and edges of a bulk crystal in our DFT code, 2 runs (3 to 48 atoms): 14 to 17 s each on 16 vCPUs (AMD EPYC, Intel Xeon).", "HSE06 band edges of a bulk crystal in our DFT code (3 atoms): 12 s on 16 vCPUs (AMD EPYC).", "HSE06 band edges of a bulk crystal in our DFT code (48 atoms): 70 s on 60 vCPUs (Intel Xeon).", "r²SCAN+rVV10 relaxation of a slab in our DFT code, 3 runs (90 to 186 atoms): 52 to 635 s each on 16 vCPUs (AMD EPYC, Intel Xeon).", "r²SCAN+rVV10 single point of a slab in our DFT code, 3 runs (90 to 186 atoms): 69 to 432 s each on 16 vCPUs (AMD EPYC, Intel Xeon)."]}